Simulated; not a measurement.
{"property": "local vibrational modes of a defect", "host": "polar orthorhombic HfO₂", "formula": "HfO2", "defect": "C on a site of O paired with Y on a site of Hf", "symbol": "C_O–Y_Hf", "charge": "-1", "space_group_of_the_host": "Pca2_1", "series": ["Local modes of C on a site of O paired with another defect, in polar orthorhombic HfO₂", "Local modes of C_O–Y_Hf in polar orthorhombic HfO₂, by charge", "Local modes of C_O–Y_Hf(-1) across hosts"], "method": "Every value is calculated by DFT, and not measured, in the plane-wave PAW program VASP 6.6.1, and is in the meta-GGA r²SCAN unless it's under another method's name. The cell has 96 sites, on the lattice of r²SCAN in our DFT code, with one mean-value k-point, a cutoff of 500 eV and the PAW files C_GW_new, Hf_sv_GW, O_GW_new and Y_sv. Its charge has a uniform background, and its forces no correction for that. Each run began with a rough one in PBEsol, from neutral atoms, whose mismatch in charge can set off a BRMIX warning there. The form and spin that it starts from were the lowest at this charge in HSE06, in a search of many sites, shapes and spins in our DFT code, on an earlier build, in which this charge is stable for some Fermi levels. That leaves out states whose carrier spreads into the host's bands. Such a search misses a lower form in about 4% of cases. r²SCAN relaxed that start, and moved the light atom (C#1) by ±0.02 Å along three axes. The other force constants began as the perfect supercell's in r²SCAN, with guessed springs for new bonds. Those that a local mode needs were then calculated, by further moves along it, until at least 95% of it lay along calculated moves. That analysis is by our own code. To compare methods, the screened hybrid HSE06 and the GGAs PBEsol and RPBE were each set to relax the defect in that cell, and to move it there along the highest of those modes, up to three (only the highest of a degenerate set), allowing for a small change in their shape. All keep that one lattice. Each method's own would change its values. There is no dispersion term, spin–orbit coupling, temperature or zero-point expansion of the lattice.", "lab_check": "For modes of heavier atoms, r²SCAN passed a check against 45 measured lines in semiconductors, with none in an oxide. It found no mode for one. Its harmonic values of the rest were 2.0% off on average and 9% at worst, and its changes between defects in one host were 8% off, with the right sign in 269 of the 270 that were over 3%. HSE06 was about 2% off, and PBEsol and RPBE 3 to 4% too low. Over both H and heavier atoms, 45 isotope shifts were 4.6% off. Most of the measured lines were read in abstracts, reviews and tables, and no mode in a gap of the host's bands was among them.", "known_error": "In 95 defects in oxides, nitrides and other crystals with wide gaps, a cell of about twice this size changed local modes by 0.5% on average and 2.6% at most, but for one that relaxed otherwise. A 2×2×2 k-mesh changed those of about 120 defects by 0.2% on average and 3% at most. Harder PAW files at 950 eV changed 115 defects' modes by 0.5% on average and 7% at most. Moving every atom changed three defects' by at most 0.2%. A mode near a band's edge can count as local in one cell and not in another, and one can be missed if it's weakly localised, above all in a gap, or if it lies mostly on a displaced neighbour. Under 1,000 cm⁻¹ HSE06's values, which come from its forces, are now and then rough. ", "definitions": "A local mode here lies outside the perfect crystal's phonon bands (over 1% above their top, or in a gap and 2.5% clear of them), and has at least 30% of its kinetic energy on the light atoms and their neighbours. The defect's other atoms may have modes of their own, which are given apart, and only where they were calculated and lie over 2% above the bands. The point group is that of the atoms within about 3 Å of the defect, to 0.05 Å. Modes that it makes degenerate are given as one, at their mean, since the cell's shape and its k-points can split them, and can lower the point group too. Wavenumbers are harmonic unless they're called anharmonic, and are for each element's commonest isotope. Whether a mode shows in infrared absorption or Raman scattering isn't calculated. A light atom's force constants and own wavenumbers are with every other atom held, along its three principal axes, and aren't lines of a spectrum. Its quartiles are those of the wavenumbers among which its kinetic energy along that axis is shared once all atoms move. Inside the host's bands these are rough, since they rest mostly on the perfect crystal's force constants, and are no sharp lines. A small v is a vacancy.", "notes": ["In the search this charge was stable over less than 0.15 eV of Fermi levels in HSE06 and not stable in r²SCAN, so it may not occur in equilibrium."], "structure_in_r²SCAN": {"shape": "One C lies 0.63 Å from a 4-fold site of O, with 1 O at 1.61 Å, 3 Hf at 2.11 to 2.30 Å and 1 Y at 2.43 Å. One Y lies on a 7-fold site of Hf, with 7 O at 2.20 to 2.97 Å and 1 C at 2.43 Å. Those two atoms are 2.43 Å apart.", "point_group": "C1", "atoms_Å": {"C#1": "0.000 0.000 0.000", "O#2": "0.533 1.442 0.463", "Hf#3": "-1.460 0.860 1.251", "Hf#4": "1.152 0.776 -1.590", "Hf#5": "1.415 -1.456 1.087", "Y#6": "-1.446 -1.464 -1.288"}, "largest_force_left_eV/Å": 0.008}, "electrons_in_r²SCAN": {"net_spin_μB": 0, "least_gap_within_one_spin_at_the_k_point_eV": 2.89, "energies_of_other_net_spins_above_it_unrelaxed_eV": {"2 μB": 2.45}}, "top_of_the_host's_phonon_bands_in_r²SCAN": "786 cm⁻¹, from the force constants of a perfect cell of 144 sites. Those lack the long-range field of the longest longitudinal optical waves, which may lie higher, or in a gap. Without that field a gap among the optical bands can also close, and a mode in it then isn't listed.", "local_modes": [{"r²SCAN_wavenumber_cm⁻¹": 861, "degeneracy": 1, "lies": "10% above the host's phonon bands", "motion": "C#1 moves to and fro between Hf#3 and Hf#4, lengthening one distance as it shortens the other: an asymmetric stretch.", "shares_of_its_kinetic_energy": {"C#1": 0.85}, "moves_for_a_longest_of_1": {"C#1": "-0.68 0.01 0.74"}, "changes_of_bonds_with_those_moves": {"C#1–Hf#3": -0.94, "C#1–Hf#4": 0.94}, "isotopes_in_r²SCAN": [{"change": "¹³C in place of ¹²C at C#1", "wavenumber_cm⁻¹": 833, "shift_cm⁻¹": -28.3}], "by_method_cm⁻¹": {"r²SCAN": 861, "HSE06": 866, "PBEsol": 842, "RPBE": 851}, "methods'_range_as_%_of_their_mean": 2.8}], "light_atoms_in_r²SCAN": [{"atom": "C#1", "neighbours_Å": {"O#2": 1.605, "Hf#3": 2.106, "Hf#4": 2.111, "Hf#5": 2.303, "Y#6": 2.428}, "principal_axes": [{"axis": "-0.68 0.02 0.73", "force_constant_eV/Å²": 29.9, "own_wavenumber_cm⁻¹": 823, "quartiles_cm⁻¹": [860, 860, 860]}, {"axis": "0.24 0.95 0.20", "force_constant_eV/Å²": 14.6, "own_wavenumber_cm⁻¹": 575, "quartiles_cm⁻¹": [410, 640, 690]}, {"axis": "-0.69 0.31 -0.65", "force_constant_eV/Å²": 13.2, "own_wavenumber_cm⁻¹": 548, "quartiles_cm⁻¹": [480, 560, 610]}]}], "bonds_by_method_Å": {"C#1–O#2": {"r²SCAN": 1.605, "HSE06": 1.581, "PBEsol": 1.575, "RPBE": 1.606}}, "host_crystal": {"primitive_cell_Å": ["0.0000 5.0301 0.0000", "0.0000 0.0000 5.0588", "5.2461 0.0000 0.0000"], "supercell_matrices": {"96 sites": [[0, 0, 2], [1, 2, 0], [-2, 0, 1]]}}, "run_times": ["r²SCAN relaxation, force constants and local modes, in VASP, in the small cell (96 atoms): 4,344 s on 16 vCPUs (AMD EPYC).", "HSE06 relaxation and displacements, in VASP, in the small cell (96 atoms): 4,940 s on 32 vCPUs (Intel Xeon).", "PBEsol relaxation and displacements, in VASP, in the small cell (96 atoms): 685 s on 16 vCPUs (AMD EPYC).", "RPBE relaxation and displacements, in VASP, in the small cell (96 atoms): 1,304 s on 16 vCPUs (Intel Xeon).", "r²SCAN single point at another spin, in VASP, in the small cell (96 atoms): 143 s on 32 vCPUs (AMD EPYC)."]}